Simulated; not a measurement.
{"series": "Paramagnetic Be on a site of a group-IV crystal, at the charge 0, with S = 1", "what_changes": "the host or the site, and with them perhaps the atom that holds the spin", "about": "These values are gathered from the members' own records, and the series may have further members that aren't given here. A pair of members is compared in the methods that have both. The methods disagree on it if two put it in opposite orders, each by more than any stated margin, and it's otherwise too close to tell if one is within that margin. Signs are counted likewise. A percentage is null where the mean size is within the margin. Agreement between methods doesn't show that they're right.", "quantities": [{"quantity": "the isotropic hyperfine coupling of ⁹Be, in MHz", "methods_and_checks": ["These are calculated by DFT in VASP, in HSE06, a dielectric-dependent PBE0, r²SCAN and PBEsol, all at HSE06's static structure, with no spin–orbit coupling. Even in the hybrids, a small isotropic part can be off by tens of per cent or more for that reason, as each record's tests on radicals show. Each cell has one k-point. For the same spin density a coupling goes as 1/S. Against measured couplings, HSE06's median error in size was 7% for nuclei other than transition-metal guests' own, which passed our check, and 39% for those, which missed it: d³ and d⁵ ions were too small, and the d⁷ and d⁸ ions of Co, Ni and Cu too large."], "members": [{"member": "Be_C(0) in diamond", "note": "another state is close; its own record has a further note. The energy changes little in HSE06 as the spin is shared otherwise among its atoms, so a real centre may share it otherwise, or show an average.", "HSE06": 3.53, "DD-PBE0": 2.66, "r²SCAN": 3.69, "PBEsol": 1.3}, {"member": "Be_Si(0) in 3C-SiC", "note": "another state is close; its own record has a further note", "HSE06": 4.98, "DD-PBE0": 3.59, "r²SCAN": 4.47, "PBEsol": 1.08}, {"member": "Be_Si(0) in 4H-SiC", "note": "on the hexagonal site of Si; another state is close", "HSE06": 4.89, "DD-PBE0": 3.44, "r²SCAN": 4.29, "PBEsol": 1.3}], "agreement": {"margin": 1.0, "all methods": {"on_each_member's_sign": {"agree": 3, "disagree": 0}, "on_each_pair's_order": {"agree": 0, "disagree": 0, "too_close_to_tell": 3}}, "DD-PBE0 against HSE06": {"on_each_member's_sign": {"agree": 3, "disagree": 0}, "on_each_pair's_order": {"agree": 0, "disagree": 0, "too_close_to_tell": 3}, "mean_difference": -1.24, "mean_absolute_difference_as_percent_of_the_mean_size": 27.7, "mean_absolute_difference_in_changes_between_members_as_percent_of_their_mean_size": null}, "r²SCAN against HSE06": {"on_each_member's_sign": {"agree": 3, "disagree": 0}, "on_each_pair's_order": {"agree": 0, "disagree": 0, "too_close_to_tell": 3}, "mean_difference": -0.317, "mean_absolute_difference_as_percent_of_the_mean_size": 9.5, "mean_absolute_difference_in_changes_between_members_as_percent_of_their_mean_size": null}, "PBEsol against HSE06": {"on_each_member's_sign": {"agree": 3, "disagree": 0}, "on_each_pair's_order": {"agree": 0, "disagree": 0, "too_close_to_tell": 3}, "mean_difference": -3.24, "mean_absolute_difference_as_percent_of_the_mean_size": 72.5, "mean_absolute_difference_in_changes_between_members_as_percent_of_their_mean_size": null}}}, {"quantity": "the net spin in the space that is nearer to the guest than to any other atom, in electrons", "methods_and_checks": ["These are calculated by DFT in VASP, in HSE06, a dielectric-dependent PBE0, r²SCAN and PBEsol, all at HSE06's static structure, with no spin–orbit coupling. Even in the hybrids, a small isotropic part can be off by tens of per cent or more for that reason, as each record's tests on radicals show. Each cell has one k-point. For the same spin density a coupling goes as 1/S. Against measured couplings, HSE06's median error in size was 7% for nuclei other than transition-metal guests' own, which passed our check, and 39% for those, which missed it: d³ and d⁵ ions were too small, and the d⁷ and d⁸ ions of Co, Ni and Cu too large."], "members": [{"member": "Be_C(0) in diamond", "note": "another state is close; its own record has a further note. The energy changes little in HSE06 as the spin is shared otherwise among its atoms, so a real centre may share it otherwise, or show an average.", "HSE06": 0.231, "DD-PBE0": 0.223, "r²SCAN": 0.192, "PBEsol": 0.196}, {"member": "Be_Si(0) in 3C-SiC", "note": "another state is close; its own record has a further note", "HSE06": 0.137, "DD-PBE0": 0.128, "r²SCAN": 0.112, "PBEsol": 0.106}, {"member": "Be_Si(0) in 4H-SiC", "note": "on the hexagonal site of Si; another state is close", "HSE06": 0.129, "DD-PBE0": 0.117, "r²SCAN": 0.1, "PBEsol": 0.093}], "agreement": {"margin": 0.02, "all methods": {"on_each_member's_sign": {"agree": 3, "disagree": 0}, "on_each_pair's_order": {"agree": 2, "disagree": 0, "too_close_to_tell": 1}}, "DD-PBE0 against HSE06": {"on_each_member's_sign": {"agree": 3, "disagree": 0}, "on_each_pair's_order": {"agree": 2, "disagree": 0, "too_close_to_tell": 1}, "mean_difference": -0.00967, "mean_absolute_difference_as_percent_of_the_mean_size": 5.8, "mean_absolute_difference_in_changes_between_members_as_percent_of_their_mean_size": 3.9}, "r²SCAN against HSE06": {"on_each_member's_sign": {"agree": 3, "disagree": 0}, "on_each_pair's_order": {"agree": 2, "disagree": 0, "too_close_to_tell": 1}, "mean_difference": -0.031, "mean_absolute_difference_as_percent_of_the_mean_size": 18.7, "mean_absolute_difference_in_changes_between_members_as_percent_of_their_mean_size": 13.7}, "PBEsol against HSE06": {"on_each_member's_sign": {"agree": 3, "disagree": 0}, "on_each_pair's_order": {"agree": 2, "disagree": 0, "too_close_to_tell": 1}, "mean_difference": -0.034, "mean_absolute_difference_as_percent_of_the_mean_size": 20.5, "mean_absolute_difference_in_changes_between_members_as_percent_of_their_mean_size": 4.9}}}]}